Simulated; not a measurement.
{"formula": "Bi2IrO6", "space_group": "Pc", "property": "phonon spectrum", "method": {"name": "harmonic phonons by finite displacements in r²SCAN", "program": "The DFT code for the forces and phonopy 4.13 for the interpolation, with our own scripts for the force constants and sums", "known_error": "In our tests on crystals that r²SCAN makes magnetic metals, the highest optical frequency at Γ, without any longitudinal shift, was typically 4% from the measured one and at worst 19% (12 crystals), but it gave a stable ferromagnet (hcp Co) a large imaginary mode in two programs."}, "notes": ["The force constants are from frozen waves at 8 distinct wavevectors, on a superlattice that is at least 10 Å across. The softest waves were calculated again with more k-points.", "The electrons are smeared by 0.15 eV, which weakens any anomaly that comes from the Fermi surface.", "The sums over the modes are given whether or not the crystal survives to each temperature, and leave out anharmonicity, thermal expansion, the electrons' part and the spins' part.", "The k-points can move a metal's low modes far: in our tests a denser mesh raised one by half in one metal, and made a large imaginary one real in another.", "The spectrum is that of this magnetic state, and weak moments that the real metal lacks could hide an instability.", "An instability that the Fermi surface causes between the calculated wavevectors could be missed, as could a weak one to a uniform strain.", "The Debye temperature is that of a Debye spectrum with the same mean frequency, and can lie far from the usual one, which rests on the sound waves.", "The dispersion's lines are in the reciprocal axes of the conventional cell, and run from Γ up to the wave that doubles the primitive cell. A point with * is interpolated, which is least sure for the lowest branches, and can make a real mode imaginary.", "Wavevectors q are in the reciprocal axes of the conventional cell.", "The vibrations are calculated without spin–orbit coupling, which can shift them with such heavy atoms.", "The remaining notes are on the crystal's structure and ground state.", "Without a U, r²SCAN can turn an insulating oxide or halide with moments into a metal.", "The magnetic orders were compared without spin–orbit coupling, which is strong on Ir, and can change which is lowest.", "r²SCAN can give a metal moments that are too large, or that the real one lacks, and can choose the wrong order."], "caution": "Some of these results are doubtful; see the notes after them.", "values": {"has_imaginary_modes": false, "highest_frequency_cm-1": 720, "optical_frequencies_at_gamma_cm-1": [42, 62, 67, 70, 84, 87, 88, 94, 103, 114, 127, 157, 159, 162, 163, 192, 194, 199, 208, 228, 235, 241, 252, 256, 262, 275, 284, 308, 325, 327, 339, 343, 348, 358, 361, 376, 402, 412, 416, 505, 512, 529, 552, 558, 590, 597, 632, 633, 652, 674, 716], "frequencies_at_zone_boundary_cm-1": {"q = (1/2, 0, 0)": [24, 38, 41, 54, 62, 70, 72, 74, 84, 87, 102, 102, 106, 141, 155, 158, 164, 165, 193, 194, 197, 210, 229, 236, 245, 249, 259, 269, 280, 293, 300, 305, 319, 326, 346, 363, 380, 382, 386, 396, 412, 430, 502, 514, 528, 547, 558, 592, 604, 630, 630, 654, 686, 717], "q = (1/2, 1/2, 0)": [45, 46, 57, 59, 75, 79, 86, 86, 101, 101, 117, 117, 129, 132, 146, 151, 156, 158, 177, 178, 215, 222, 255, 262, 267, 268, 275, 288, 293, 310, 315, 324, 342, 348, 356, 358, 378, 385, 392, 402, 438, 440, 469, 472, 541, 552, 590, 597, 605, 615, 636, 637, 697, 705], "q = (0, 0, 1/2)": [50, 50, 67, 67, 74, 74, 88, 88, 101, 101, 123, 123, 134, 134, 151, 151, 160, 160, 196, 196, 221, 221, 228, 228, 267, 267, 281, 281, 305, 305, 335, 335, 344, 344, 362, 362, 391, 391, 400, 400, 438, 438, 464, 464, 537, 537, 603, 603, 616, 616, 646, 646, 686, 686], "q = (1/2, 0, 1/2)": [53, 53, 68, 68, 73, 73, 88, 88, 97, 97, 123, 123, 136, 136, 149, 149, 158, 158, 195, 195, 221, 221, 232, 232, 261, 261, 282, 282, 310, 310, 325, 325, 350, 350, 368, 368, 391, 391, 398, 398, 436, 436, 466, 466, 536, 536, 601, 601, 618, 618, 647, 647, 686, 686], "q = (0, 1/2, 0)": [54, 56, 59, 60, 75, 77, 84, 84, 100, 102, 114, 118, 129, 130, 144, 150, 160, 164, 183, 184, 212, 220, 237, 240, 273, 278, 289, 299, 306, 311, 323, 329, 330, 331, 362, 362, 368, 371, 400, 406, 443, 445, 474, 478, 542, 552, 598, 605, 607, 613, 624, 625, 697, 705], "q = (0, 1/2, 1/2)": [56, 56, 61, 61, 70, 70, 77, 77, 88, 88, 122, 122, 131, 131, 142, 142, 152, 152, 181, 181, 249, 249, 258, 258, 280, 280, 296, 296, 325, 325, 337, 337, 384, 384, 393, 393, 402, 402, 440, 440, 446, 446, 476, 476, 492, 492, 556, 556, 599, 599, 624, 624, 698, 698], "q = (1/2, 1/2, 1/2)": [57, 57, 60, 60, 73, 73, 75, 75, 87, 87, 125, 125, 131, 131, 141, 141, 150, 150, 183, 183, 242, 242, 255, 255, 283, 283, 293, 293, 333, 333, 339, 339, 369, 369, 400, 400, 406, 406, 438, 438, 448, 448, 476, 476, 491, 491, 555, 555, 601, 601, 623, 623, 698, 698]}, "dispersion_cm-1": {"(ζ, 0, 0)": {"ζ = 0": [0, 0, 0, 42, 62, 67, 70, 84, 87, 88, 94, 103, 114, 127, 157, 159, 162, 163, 192, 194, 199, 208, 228, 235, 241, 252, 256, 262, 275, 284, 308, 325, 327, 339, 343, 348, 358, 361, 376, 402, 412, 416, 505, 512, 529, 552, 558, 590, 597, 632, 633, 652, 674, 716], "ζ = 1/4*": [17, 26, 32, 46, 60, 69, 70, 84, 85, 86, 100, 102, 110, 133, 156, 161, 162, 164, 193, 194, 198, 209, 228, 236, 243, 251, 255, 267, 276, 289, 305, 309, 327, 329, 348, 362, 363, 378, 378, 398, 412, 420, 503, 513, 529, 550, 558, 591, 600, 631, 632, 652, 681, 717], "ζ = 1/2": [24, 38, 41, 54, 62, 70, 72, 74, 84, 87, 102, 102, 106, 141, 155, 158, 164, 165, 193, 194, 197, 210, 229, 236, 245, 249, 259, 269, 280, 293, 300, 305, 319, 326, 346, 363, 380, 382, 386, 396, 412, 430, 502, 514, 528, 547, 558, 592, 604, 630, 630, 654, 686, 717]}, "(0, ζ, 0)": {"ζ = 0": [0, 0, 0, 42, 62, 67, 70, 84, 87, 88, 94, 103, 114, 127, 157, 159, 162, 163, 192, 194, 199, 208, 228, 235, 241, 252, 256, 262, 275, 284, 308, 325, 327, 339, 343, 348, 358, 361, 376, 402, 412, 416, 505, 512, 529, 552, 558, 590, 597, 632, 633, 652, 674, 716], "ζ = 1/4*": [35, 37, 52, 59, 72, 75, 82, 85, 86, 91, 100, 103, 107, 136, 149, 154, 164, 165, 181, 191, 216, 230, 234, 249, 253, 264, 272, 279, 298, 308, 317, 322, 333, 341, 348, 351, 358, 363, 383, 397, 413, 421, 495, 505, 538, 550, 574, 594, 600, 624, 631, 657, 668, 718], "ζ = 1/2": [54, 56, 59, 60, 75, 77, 84, 84, 100, 102, 114, 118, 129, 130, 144, 150, 160, 164, 183, 184, 212, 220, 237, 240, 273, 278, 289, 299, 306, 311, 323, 329, 330, 331, 362, 362, 368, 371, 400, 406, 443, 445, 474, 478, 542, 552, 598, 605, 607, 613, 624, 625, 697, 705]}, "(0, 0, ζ)": {"ζ = 0": [0, 0, 0, 42, 62, 67, 70, 84, 87, 88, 94, 103, 114, 127, 157, 159, 162, 163, 192, 194, 199, 208, 228, 235, 241, 252, 256, 262, 275, 284, 308, 325, 327, 339, 343, 348, 358, 361, 376, 402, 412, 416, 505, 512, 529, 552, 558, 590, 597, 632, 633, 652, 674, 716], "ζ = 1/4*": [31, 43, 55, 66, 71, 75, 82, 91, 91, 95, 99, 101, 117, 137, 150, 157, 157, 181, 192, 192, 209, 220, 228, 240, 246, 267, 268, 284, 293, 305, 310, 326, 335, 349, 351, 359, 365, 376, 382, 398, 407, 421, 487, 514, 518, 552, 578, 593, 601, 631, 638, 653, 665, 715], "ζ = 1/2": [50, 50, 67, 67, 74, 74, 88, 88, 101, 101, 123, 123, 134, 134, 151, 151, 160, 160, 196, 196, 221, 221, 228, 228, 267, 267, 281, 281, 305, 305, 335, 335, 344, 344, 362, 362, 391, 391, 400, 400, 438, 438, 464, 464, 537, 537, 603, 603, 616, 616, 646, 646, 686, 686]}}, "density_of_states": {"bin_width_cm-1": 40, "percent_of_modes": [1, 12, 9, 10, 6, 4, 8, 7, 8, 8, 5, 2, 3, 3, 4, 6, 2, 3, 0]}, "mean_frequency_cm-1": 304, "mean_frequency_by_element_cm-1": {"Bi": 101, "Ir": 186, "O": 392}, "debye_temperature_of_the_mean_frequency_K": 584, "widest_gap_cm-1": 0, "zero_point_energy_meV_per_atom": 56.6, "vibrational_free_energy_meV_per_atom": {"50 K": 56, "100 K": 53, "200 K": 41, "298 K": 20, "600 K": -83, "1000 K": -275}, "vibrational_entropy_J_per_K_mol_atoms": {"50 K": 2.7, "100 K": 7.6, "200 K": 16.8, "298 K": 24.3, "600 K": 39.7, "1000 K": 52.0}, "isochoric_heat_capacity_J_per_K_mol_atoms": {"50 K": 4.8, "100 K": 9.9, "200 K": 16.8, "298 K": 20.2, "600 K": 23.5, "1000 K": 24.4}, "isochoric_specific_heat_at_298_K_J_per_g_K": 0.258, "mean_on_site_force_constant_N_per_m": {"Bi": 171, "Ir": 563, "O": 170}, "rms_displacement_along_one_axis_at_298_K_Å": {"Bi": 0.082, "Ir": 0.058, "O": 0.093}, "rms_displacement_along_one_axis_at_0_K_Å": {"Bi": 0.032, "Ir": 0.026, "O": 0.059}, "rms_displacement_by_axis_at_298_K_Å": {"Bi": {"a": 0.085, "b": 0.077, "c": 0.084}, "Ir": {"a": 0.063, "b": 0.053, "c": 0.056}, "O": {"a": 0.096, "b": 0.087, "c": 0.092}}}, "structure": {"cell": {"a": 8.783, "b": 5.273, "c": 5.273, "beta": 106.88}, "sites": [["Bi", "2a", 0, 0.2373, 0], ["Bi", "2a", 0.3157, 0.2637, 0.6532], ["Ir", "2a", 0.6539, 0.2494, 0.2643], ["O", "2a", 0.1525, 0.0076, 0.8086], ["O", "2a", 0.159, 0.4916, 0.3129], ["O", "2a", 0.4325, 0.3274, 0.1432], ["O", "2a", 0.6019, 0.0486, 0.5361], ["O", "2a", 0.6997, 0.4483, 0.9863], ["O", "2a", 0.874, 0.1717, 0.3788]], "relaxed_in": "r²SCAN", "starting_structure": "a guess, made by putting other elements into another crystal's structure, and relaxing or resizing it with learned potentials"}, "ground_state": {"method": "r²SCAN", "program": "dft", "energy_above_hull_meV_per_atom": 16, "magnetic_order": "antiferromagnetic"}, "notes_on_the_results": {"notes": ["The zone's boundary is listed only where a wave doubles the cell. The softest mode there has 83% of its kinetic energy on Bi, and moves the atoms mostly along c. Bi moves furthest.", "The spectrum has no gap wider than 6 cm⁻¹.", "It's calculated as a metal, without LO–TO splitting, so if the real crystal has a gap, the top of each band of modes may be too low.", "The forces are those of its calculated antiferromagnetic order at 0 K.", "The remaining notes are on the crystal's structure and ground state.", "Learned potentials relaxed some other structures of this formula and put them higher, and DFT didn't calculate them, so one may still be lower.", "Spin–orbit coupling takes the ground state's density of states at the Fermi level from 0.07 to 0.17 per eV per atom."]}, "run_times": {"this_property": ["r²SCAN single point, 272 runs (spin-polarised): from 31 s (18 atoms, 192 k-points) to 5.5 min (36 atoms, 240 k-points) on 16 vCPUs, summing to 8.9 h.", "phonopy, phonon spectrum and thermal properties from given force constants (18 atoms): 2 s on 4 vCPUs (AMD EPYC).", "phonopy, phonon density of states from given force constants (18 atoms): 1 s on 4 vCPUs (AMD EPYC).", "phonopy, phonon dispersion from given force constants (18 atoms): 2 s on 4 vCPUs (AMD EPYC).", "Together these used 143 vCPU-hours."]}}